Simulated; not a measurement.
{"series": "Wet etching by HF₂⁻, with 3 further water molecules: Si–NH₂, with NH₂ or F on the centre", "what_changes": "the number of F groups on the centre", "about": "These values are gathered from the members' own records, and the series may have further members that aren't given here. A pair of members is compared in the methods that have both. The methods disagree on it if two put it in opposite orders, each by more than any stated margin, and it's otherwise too close to tell if one is within that margin. Signs are counted likewise. A percentage is null where the mean size is within the margin. Agreement between methods doesn't show that they're right.", "quantities": [{"quantity": "the free-energy barrier at 25 °C, in kJ/mol, as the largest rise from the separate reactants, their complex or an intermediate", "methods_and_checks": ["Each cluster is a free molecule, whose name gives the bond that breaks after a dash, or as atoms 1 and 2 of its SMILES, and one step's rate isn't a film's etch rate. The functionals' values are def2-TZVPD single points by PySCF 2.15.1, in SMD water unless another continuum is named, on B3LYP-D4's structures, which a learned potential proposed, and with B3LYP-D4's vibrations. Any CCSD(T) is Psi4 1.11's DLPNO, with MP2's correction to the basis limit and ωB97M-V's solvation. The separate reactants are the cluster alone, and the etchant with its waters, each at 1 mol/L but for water, which is pure. Every method's barrier is along the path whose top is the lowest found by ωB97M-V, though it may start from a minimum beside that path, and every method's highest free energy is on that same path, which needn't be the lowest by the other methods. These calculations missed their check against measurements. ωB97M-V's barriers are 13 kJ/mol (17%) off on average for molecules in water, and order 49 of 53 clearly different pairs rightly, but its differences are about as far off as the measured ones are large. Against films' etch rates it's 27 kJ/mol (30%) off for Si, Ge and their compounds, and 44 (54%) too low for metals' oxides. It orders only 24 of 35 clear pairs of films rightly, and wrongly makes nitride faster than silica in dilute HF, and Ge slower than Si in H₂O₂."], "members": [{"member": "Si(NH₂)₃–NH₂", "note": "Associative.", "ωB97M-V": 41.7, "PBE0-D3(BJ)": 41.7, "r²SCAN-D4": 31.6, "LC-ωPBE-D3(BJ)": 42.9, "CCSD(T)": 50.6, "ωB97M-V in C-PCM": 55.3}, {"member": "Si(NH₂)₂F–NH₂", "note": "Associative.", "ωB97M-V": 48.8, "PBE0-D3(BJ)": 48.3, "r²SCAN-D4": 37.6, "LC-ωPBE-D3(BJ)": 51.4, "CCSD(T)": 57.2, "ωB97M-V in C-PCM": 57.3}, {"member": "Si(NH₂)F₂–NH₂", "note": "Associative.", "ωB97M-V": 49.4, "PBE0-D3(BJ)": 45.6, "r²SCAN-D4": 41.9, "LC-ωPBE-D3(BJ)": 53.4, "CCSD(T)": 55.1, "ωB97M-V in C-PCM": 49.9}, {"member": "SiF₃–NH₂", "note": "Associative. Its record lists a doubt.", "ωB97M-V": 47.3, "PBE0-D3(BJ)": 47.8, "r²SCAN-D4": 49.5, "LC-ωPBE-D3(BJ)": 54.0, "CCSD(T)": 45.9, "ωB97M-V in C-PCM": 39.8}], "agreement": {"margin": 4.0, "all methods": {"on_each_member's_sign": {"agree": 4, "disagree": 0}, "on_each_pair's_order": {"agree": 0, "disagree": 5, "too_close_to_tell": 1}}, "PBE0-D3(BJ) against ωB97M-V": {"on_each_member's_sign": {"agree": 4, "disagree": 0}, "on_each_pair's_order": {"agree": 2, "disagree": 0, "too_close_to_tell": 4}, "mean_difference": -0.95, "mean_absolute_difference_as_percent_of_the_mean_size": 2.6, "mean_absolute_difference_in_changes_between_members_as_percent_of_their_mean_size": 54.5}, "r²SCAN-D4 against ωB97M-V": {"on_each_member's_sign": {"agree": 4, "disagree": 0}, "on_each_pair's_order": {"agree": 3, "disagree": 0, "too_close_to_tell": 3}, "mean_difference": -6.65, "mean_absolute_difference_as_percent_of_the_mean_size": 16.6, "mean_absolute_difference_in_changes_between_members_as_percent_of_their_mean_size": 174.0}, "LC-ωPBE-D3(BJ) against ωB97M-V": {"on_each_member's_sign": {"agree": 4, "disagree": 0}, "on_each_pair's_order": {"agree": 3, "disagree": 0, "too_close_to_tell": 3}, "mean_difference": 3.62, "mean_absolute_difference_as_percent_of_the_mean_size": 7.7, "mean_absolute_difference_in_changes_between_members_as_percent_of_their_mean_size": 72.8}, "CCSD(T) against ωB97M-V": {"on_each_member's_sign": {"agree": 4, "disagree": 0}, "on_each_pair's_order": {"agree": 2, "disagree": 1, "too_close_to_tell": 3}, "mean_difference": 5.4, "mean_absolute_difference_as_percent_of_the_mean_size": 13.0, "mean_absolute_difference_in_changes_between_members_as_percent_of_their_mean_size": 136.6}, "ωB97M-V in C-PCM against ωB97M-V": {"on_each_member's_sign": {"agree": 4, "disagree": 0}, "on_each_pair's_order": {"agree": 0, "disagree": 2, "too_close_to_tell": 4}, "mean_difference": 3.77, "mean_absolute_difference_as_percent_of_the_mean_size": 16.1, "mean_absolute_difference_in_changes_between_members_as_percent_of_their_mean_size": 289.8}}}, {"quantity": "the path's highest free energy above the separate reactants at 25 °C, in kJ/mol", "methods_and_checks": ["Each cluster is a free molecule, whose name gives the bond that breaks after a dash, or as atoms 1 and 2 of its SMILES, and one step's rate isn't a film's etch rate. The functionals' values are def2-TZVPD single points by PySCF 2.15.1, in SMD water unless another continuum is named, on B3LYP-D4's structures, which a learned potential proposed, and with B3LYP-D4's vibrations. Any CCSD(T) is Psi4 1.11's DLPNO, with MP2's correction to the basis limit and ωB97M-V's solvation. The separate reactants are the cluster alone, and the etchant with its waters, each at 1 mol/L but for water, which is pure. Every method's barrier is along the path whose top is the lowest found by ωB97M-V, though it may start from a minimum beside that path, and every method's highest free energy is on that same path, which needn't be the lowest by the other methods. These calculations missed their check against measurements. ωB97M-V's barriers are 13 kJ/mol (17%) off on average for molecules in water, and order 49 of 53 clearly different pairs rightly, but its differences are about as far off as the measured ones are large. Against films' etch rates it's 27 kJ/mol (30%) off for Si, Ge and their compounds, and 44 (54%) too low for metals' oxides. It orders only 24 of 35 clear pairs of films rightly, and wrongly makes nitride faster than silica in dilute HF, and Ge slower than Si in H₂O₂."], "members": [{"member": "Si(NH₂)₃–NH₂", "ωB97M-V": 41.7, "PBE0-D3(BJ)": 41.7, "r²SCAN-D4": 31.6, "LC-ωPBE-D3(BJ)": 42.9, "CCSD(T)": 50.6, "ωB97M-V in C-PCM": 55.3}, {"member": "Si(NH₂)₂F–NH₂", "ωB97M-V": 48.8, "PBE0-D3(BJ)": 48.3, "r²SCAN-D4": 37.6, "LC-ωPBE-D3(BJ)": 51.4, "CCSD(T)": 57.2, "ωB97M-V in C-PCM": 57.3}, {"member": "Si(NH₂)F₂–NH₂", "ωB97M-V": 49.4, "PBE0-D3(BJ)": 45.6, "r²SCAN-D4": 41.9, "LC-ωPBE-D3(BJ)": 53.4, "CCSD(T)": 55.1, "ωB97M-V in C-PCM": 49.9}, {"member": "SiF₃–NH₂", "ωB97M-V": 40.4, "PBE0-D3(BJ)": 38.2, "r²SCAN-D4": 32.5, "LC-ωPBE-D3(BJ)": 44.9, "CCSD(T)": 45.9, "ωB97M-V in C-PCM": 39.8}], "agreement": {"margin": 4.0, "all methods": {"on_each_member's_sign": {"agree": 4, "disagree": 0}, "on_each_pair's_order": {"agree": 2, "disagree": 2, "too_close_to_tell": 2}}, "PBE0-D3(BJ) against ωB97M-V": {"on_each_member's_sign": {"agree": 4, "disagree": 0}, "on_each_pair's_order": {"agree": 3, "disagree": 0, "too_close_to_tell": 3}, "mean_difference": -1.62, "mean_absolute_difference_as_percent_of_the_mean_size": 3.6, "mean_absolute_difference_in_changes_between_members_as_percent_of_their_mean_size": 38.4}, "r²SCAN-D4 against ωB97M-V": {"on_each_member's_sign": {"agree": 4, "disagree": 0}, "on_each_pair's_order": {"agree": 4, "disagree": 0, "too_close_to_tell": 2}, "mean_difference": -9.17, "mean_absolute_difference_as_percent_of_the_mean_size": 20.4, "mean_absolute_difference_in_changes_between_members_as_percent_of_their_mean_size": 39.0}, "LC-ωPBE-D3(BJ) against ωB97M-V": {"on_each_member's_sign": {"agree": 4, "disagree": 0}, "on_each_pair's_order": {"agree": 4, "disagree": 0, "too_close_to_tell": 2}, "mean_difference": 3.07, "mean_absolute_difference_as_percent_of_the_mean_size": 6.8, "mean_absolute_difference_in_changes_between_members_as_percent_of_their_mean_size": 33.1}, "CCSD(T) against ωB97M-V": {"on_each_member's_sign": {"agree": 4, "disagree": 0}, "on_each_pair's_order": {"agree": 4, "disagree": 0, "too_close_to_tell": 2}, "mean_difference": 7.13, "mean_absolute_difference_as_percent_of_the_mean_size": 15.8, "mean_absolute_difference_in_changes_between_members_as_percent_of_their_mean_size": 37.8}, "ωB97M-V in C-PCM against ωB97M-V": {"on_each_member's_sign": {"agree": 4, "disagree": 0}, "on_each_pair's_order": {"agree": 2, "disagree": 1, "too_close_to_tell": 3}, "mean_difference": 5.5, "mean_absolute_difference_as_percent_of_the_mean_size": 12.9, "mean_absolute_difference_in_changes_between_members_as_percent_of_their_mean_size": 148.4}}}]}